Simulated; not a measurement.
{"formula": "CaInNbO5", "space_group": "C2/c", "property": "band gap", "method": {"name": "HSE06, without phonons or spin–orbit coupling, but for the values that name the coupling", "program": "dft"}, "notes": ["HSE06's band edges were sought on its k-mesh, at points where the ground state's bands lie at or near their edges, and where its own levels pointed to a narrower gap. So a place that symmetry doesn't fix is usually taken from those bands, and is only rough.", "Coordinates of k are in the reciprocal axes of the conventional cell."], "caution": "The crystal's structure or ground state is in some doubt; see the notes after the results.", "values": {"band_gap_eV": 4.27, "gap_type": "indirect", "valence_top_at": "near k = (0.51, 0.03, −0.05)", "conduction_bottom_at": "Γ", "least_direct_gap_eV": 4.52, "least_direct_gap_at": "Γ", "band_gap_with_spin_orbit_eV": 4.27}, "structure": {"cell": {"a": 7.721, "b": 9.15, "c": 7.783, "beta": 118.81}, "sites": [["Ca", "4e", 0, 0.3047, 0.25], ["In", "4e", 0, 0.663, 0.25], ["Nb", "4a", 0, 0, 0], ["O", "4e", 0, 0.0415, 0.25], ["O", "8f", 0.0144, 0.2178, 0.5366], ["O", "8f", 0.2092, 0.498, 0.8632]], "relaxed_in": "r²SCAN", "starting_structure": "a guess, made by putting other elements into a known structure and scaling its cell"}, "ground_state": {"method": "r²SCAN", "program": "dft", "energy_above_hull_meV_per_atom": 144, "band_gap_eV": 3.18, "magnetic_order": "none"}, "notes_on_the_results": {"notes": ["Spin–orbit coupling doesn't change the gap in r²SCAN on this structure, and so is taken not to change HSE06's.", "The remaining notes are on the crystal's structure and ground state.", "The crystal's relaxation moved far from the starting structure."], "on_the_method": {"known_error": "In our tests on 35 oxides of early transition metals to which it gave over 4 eV, HSE06's gap was always wider than the measured one, mostly an edge of absorption, by 1.0 eV on average."}}, "run_times": {"this_property": ["HSE06 single point with band energies (16 atoms, 24 k-points, bands at 5 k-points): 21 s on 16 vCPUs (AMD EPYC).", "r²SCAN+SOC single point with band energies (16 atoms, 36 k-points, with a search for the band edges over many further k-points): 16 s on 16 vCPUs (AMD EPYC).", "Together these used 9.9 vCPU-minutes.", "Of these, the runs added for a study of the band edges with spin–orbit coupling (methods run: r²SCAN+SOC) used 4.3 vCPU-minutes.", "A calculation may also rest on runs that weren't added for it."]}}